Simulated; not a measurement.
{"material": "Pnma Bi₂S₃(100) on F-43m YNiBi(110)", "family": "junctions of semiconductors and insulators", "design": {"substrate": "YNiBi", "film": "Bi2S3", "fit": 1}, "method": "One abrupt interface between two stoichiometric slabs in vacuum, at 0 K, with the film strained to the substrate. Indices are on the axes of each space group's standard setting. Each crystal was relaxed beforehand in r²SCAN+rVV10 in VASP. The learned potential PET-MAD ranked its faces and endings, and with D3 chose the arrangement, and but for magnetic metals and some other magnets set the film's thinning and inner displacements and each slab's far face, which DFT holds as they are. r²SCAN+rVV10 in our DFT code (PAW, 480 eV, dipole correction) relaxed up to 6 Å on each side of the interface, and the same atoms of each slab alone, for up to three pairs of endings. The values are those of the pair with the highest work of separation less the cost of its two cuts, which is the potential's less what the bare slabs gain in DFT. Band edges are those of the unstrained bulk crystals in HSE06, plus any spin–orbit shift, lined up by the atoms' potentials in each slab's middle, and followed to the interface along any field there. The spin–orbit shifts of YNiBi and Bi₂S₃ are HSE06's own, on that build. They're how far the whole zone's edges move, against the mean potential, when the coupling is turned on.", "check_against_measurements": {"summary": "The valence offsets were compared with published measurements on 103 pairs, whatever face was measured, and the conduction offsets on 40, many of them derived from measured gaps. They were 0.91 and 0.93 eV off (root mean square). Half of the valence offsets were within 0.38 eV, but 19 missed by over 1 eV, and the worst by 3.9 eV. Sorted afterwards, those with a face that is said to be made neutral by a partly filled plane, or with a warning of a field, did no better than predicting no change, and those with a gap of over 6 eV were about 1.2 eV off. The work and the dipole are unchecked. About a fifth of the library was added after this comparison: most of its magnets, ordered alloys and semimetals, every crystal of over 24 atoms, and those with Pr, Nd or a noble gas.", "properties": {"valence offset": {"bar": "missed, with a mean error in a change of 0.92 eV, against a bar of 0.35 and 1.76 for predicting no change", "least_change_taken_as_resolved": "0.95 eV"}, "conduction offset": {"bar": "missed, with a mean error in a change of 0.70 eV, against a bar of 0.35 and 1.42 for predicting no change", "least_change_taken_as_resolved": "0.95 eV"}}}, "known_limit": "Our DFT code often warns that a k-mesh, which is shifted off Γ, lacks the crystal's symmetry. For 107 bulk crystals with that warning, the HSE06 gaps were within 0.1 eV of VASP's. Its effect on the slabs is untested.", "warnings": ["Nothing tests how far the two crystals would react in time, or whether this interface could be grown. Other faces, endings or oxygen contents can give very different values."], "caution": "Some of these results are doubtful; see the notes after them.", "substrate": {"formula": "YNiBi", "space_group": "F-43m", "lattice_lengths_A": [6.427, 6.427, 6.427], "face": "(110)", "cells_in_the_ending": 1, "outer_planes_before_relaxing": "YNiBi, YNiBi at 2.3 Å", "on_the_relaxed_bare_face": "each element's outermost atom lies at a depth of 0.0 Å for Bi, 0.2 Å for Y and 0.4 Å for Ni", "hse06_gap_eV": 0.16, "r2scan_rvv10_gap_without_spin_orbit_coupling_eV": 0.3, "spin_orbit_coupling_included": true, "bare_ionisation_energy_eV": 3.62, "bare_electron_affinity_eV": 3.46}, "film": {"formula": "Bi2S3", "space_group": "Pnma", "lattice_lengths_A": [11.379, 3.986, 11.102], "face": "(100)", "cells_in_the_ending": 1, "outer_planes_before_relaxing": "S, Bi at 0.6 Å, S at 1.0 Å, S at 1.9 Å", "on_the_relaxed_bare_face": "each element's outermost atom lies at a depth of 0.0 Å for S and 0.8 Å for Bi", "note": "The lattice lengths are the unstrained crystal's, and the bare levels the strained film's.", "hse06_gap_eV": 1.47, "r2scan_rvv10_gap_without_spin_orbit_coupling_eV": 1.64, "spin_orbit_coupling_included": true, "bare_ionisation_energy_eV": 6.12, "bare_electron_affinity_eV": 4.66}, "fit": "2 cells of Bi₂S₃(100) on 3 of YNiBi(110), with [010] along [1-1-2], in 87.6 Å² and 170 atoms; the film is strained by +0.3% and −1.3% in the plane and +0.8% along its normal", "values": {"valence_offset_eV": null, "conduction_offset_eV": null, "work_of_separation_J_per_m2": 1.33, "shortest_distance_across_A": 2.26, "interface_dipole_eV": null, "alignment": null}, "standard_errors": {}, "definitions": {"valence_offset_eV": "The film's valence edge less the substrate's.", "conduction_offset_eV": "The film's conduction edge less the substrate's.", "work_of_separation_J_per_m2": "The energy to part the interface into two relaxed slabs, with the film still strained.", "shortest_distance_across_A": "The shortest distance between an atom of the substrate and one of the film.", "interface_dipole_eV": "How far joining raises the film's levels against the substrate's, from where a common vacuum level puts them."}, "search": ["the learned potential PET-MAD, with D3's dispersion, relaxed 32 placings, and has a work of separation of 1.21 J/m² for this one", "YNiBi ends, before relaxing and in one cell of its face, in YNiBi, YNiBi at 2.3 Å", "Bi₂S₃ ends, before relaxing and in one cell of its face, in S, Bi at 0.6 Å, S at 1.0 Å, S at 1.9 Å"], "other_endings": [], "bonding": "shortest distance across 2.26 Å (S–Ni, the film's atom first); contacts within 1.17 times their covalent radii and 0.7 Å of both atoms' shortest: S–Ni 3.4 per nm² at 2.26–2.30 Å, S–Y 9.1 per nm² at 2.63–2.90 Å, S–Bi 1.1 per nm² at 2.68 Å, Bi–Ni 1.1 per nm² at 2.71 Å, Bi–Bi 1.1 per nm² at 3.22 Å", "structure": {"cell_A": [[4.545, 6.427, 0.0], [-9.09, 6.427, 0.0], [0.0, 0.0, 60.48]], "symbols": "Y Ni Bi Y Ni Bi Y Ni Bi Y Ni Bi Y Ni Bi Y Ni Bi Y Ni Bi Y Ni Bi Y Ni Bi Y Ni Bi Y Ni Bi Y Ni Bi Y Ni Bi Y Ni Bi Y Ni Bi Y Ni Bi Y Ni Bi Y Ni Bi Y Ni Bi Y Ni Bi Y Ni Bi Y Ni Bi Y Ni Bi Y Ni Bi Y Ni Bi Y Ni Bi Y Ni Bi Y Ni Bi Y Ni Bi Y Ni Bi S Bi S S Bi Bi S S Bi S S Bi S S Bi Bi S S Bi S S Bi S S Bi Bi S S Bi S S Bi S S Bi Bi S S Bi S S Bi S S Bi Bi S S Bi S S Bi S S Bi Bi S S Bi S S Bi S S Bi Bi S S Bi S S Bi S S Bi Bi S S Bi S", "substrate_atoms": 90, "positions_from_the_learned_potential_A": [[-2.28, 9.63, 7.95], [-4.55, 7.96, 8.1], [-2.27, 6.47, 7.78], [-4.55, 6.43, 10.16], [-2.27, 11.25, 10.15], [-4.55, 9.66, 10.18], [-2.27, 9.64, 12.46], [-4.54, 8.03, 12.46], [-2.27, 6.43, 12.46], [-4.54, 6.43, 14.73], [-2.27, 11.25, 14.73], [-4.54, 9.64, 14.73], [-2.27, 9.64, 17.0], [-4.54, 8.03, 17.0], [-2.27, 6.43, 17.0], [-4.54, 6.43, 19.28], [-2.27, 11.25, 19.28], [-4.54, 9.64, 19.28], [-2.27, 9.64, 21.55], [-4.54, 8.03, 21.55], [-2.27, 6.43, 21.55], [-4.55, 6.43, 23.84], [-6.82, 4.84, 23.81], [-4.55, 9.63, 23.8], [-2.34, 9.63, 26.04], [-4.56, 8.0, 26.21], [-2.32, 6.44, 26.14], [-4.47, 6.77, 29.0], [-6.8, 4.87, 28.33], [-4.56, 9.82, 28.3], [-6.82, 9.63, 7.95], [-0.0, 1.53, 8.1], [-6.82, 6.47, 7.78], [-4.55, 12.85, 10.16], [2.27, 4.82, 10.15], [-0.0, 3.23, 10.18], [-6.82, 9.64, 12.46], [0.0, 1.61, 12.46], [-6.82, 6.43, 12.46], [0.0, 0.0, 14.73], [2.27, 4.82, 14.73], [0.0, 3.21, 14.73], [2.27, 3.21, 17.0], [0.0, 1.61, 17.0], [-6.82, 6.43, 17.0], [0.0, 0.0, 19.28], [2.27, 4.82, 19.28], [0.0, 3.21, 19.28], [2.27, 3.21, 21.55], [0.0, 1.61, 21.55], [-6.82, 6.43, 21.55], [-4.53, 12.85, 23.85], [2.27, 4.84, 23.81], [0.02, 3.2, 23.8], [-6.8, 9.62, 26.04], [0.04, 1.54, 26.14], [-6.78, 6.43, 26.17], [0.09, 0.13, 28.73], [2.3, 4.86, 28.23], [0.03, 3.31, 28.24], [-2.28, 3.21, 7.95], [-0.0, 7.96, 8.1], [2.27, 6.47, 7.78], [-0.0, 6.43, 10.16], [-2.27, 4.82, 10.15], [-4.55, 3.23, 10.18], [-2.27, 3.21, 12.46], [-0.0, 8.03, 12.46], [2.27, 6.43, 12.46], [0.0, 6.43, 14.73], [-2.27, 4.82, 14.73], [-4.54, 3.21, 14.73], [-2.27, 3.21, 17.0], [-0.0, 8.03, 17.0], [2.27, 6.43, 17.0], [0.0, 6.43, 19.28], [-2.27, 4.82, 19.28], [0.0, 9.64, 19.28], [-2.27, 3.21, 21.55], [-0.0, 8.03, 21.55], [2.27, 6.43, 21.55], [0.0, 6.43, 23.85], [-2.27, 4.84, 23.8], [-0.01, 9.64, 23.82], [-2.22, 3.18, 26.01], [-0.02, 8.06, 26.14], [2.29, 6.45, 26.15], [-0.09, 6.52, 28.5], [-2.3, 4.79, 28.23], [-4.57, 3.54, 28.11], [-5.8, 10.28, 52.7], [-5.6, 7.73, 51.94], [-0.27, 3.96, 51.76], [-2.88, 8.22, 50.71], [1.87, 4.86, 50.54], [-2.3, 5.4, 49.93], [-6.41, 8.3, 49.6], [-0.03, 6.2, 48.75], [-3.82, 8.89, 48.35], [-3.48, 6.23, 47.69], [2.24, 4.61, 46.9], [-0.36, 4.05, 46.28], [-5.71, 7.81, 45.85], [-0.69, 6.67, 44.99], [-5.66, 10.18, 44.63], [-3.61, 6.33, 44.25], [0.52, 3.41, 43.9], [-3.56, 8.7, 43.03], [0.19, 6.03, 42.6], [-2.41, 5.46, 41.98], [-5.82, 10.28, 41.16], [-5.49, 7.64, 40.54], [-0.15, 3.88, 40.11], [-2.89, 8.22, 39.25], [2.07, 4.72, 38.89], [-2.25, 5.35, 38.51], [-6.37, 8.27, 38.16], [-0.03, 6.19, 37.29], [-3.77, 8.87, 36.87], [-3.45, 6.22, 36.25], [2.1, 4.86, 35.11], [-0.44, 3.91, 34.74], [-5.77, 7.74, 34.48], [-1.05, 7.07, 33.44], [-5.66, 10.1, 33.05], [-3.7, 6.44, 33.27], [0.5, 3.22, 32.43], [-3.88, 8.4, 31.45], [1.93, 5.19, 30.69], [-2.21, 5.91, 30.15], [-8.08, 7.07, 52.7], [-3.33, 10.95, 51.94], [2.0, 7.18, 51.76], [-5.15, 5.0, 50.71], [-0.41, 1.65, 50.54], [-0.03, 8.61, 49.93], [-4.13, 11.52, 49.6], [-2.3, 2.99, 48.75], [-6.09, 5.67, 48.35], [-1.2, 9.45, 47.69], [-0.04, 1.4, 46.9], [1.91, 7.26, 46.28], [-3.43, 11.02, 45.85], [-2.96, 3.46, 44.99], [-7.93, 6.97, 44.63], [-1.34, 9.54, 44.25], [2.79, 6.62, 43.9], [-5.83, 5.49, 43.03], [-2.08, 2.82, 42.6], [-0.14, 8.67, 41.98], [-8.09, 7.07, 41.16], [-3.22, 10.85, 40.54], [2.12, 7.09, 40.11], [-5.17, 5.01, 39.25], [-0.2, 1.51, 38.89], [0.03, 8.57, 38.51], [-4.1, 11.49, 38.16], [-2.3, 2.98, 37.29], [-6.05, 5.65, 36.87], [-1.18, 9.44, 36.25], [-0.33, 1.29, 35.24], [1.37, 7.54, 35.02], [-3.3, 10.82, 34.11], [-3.07, 3.38, 33.42], [-8.02, 6.96, 33.05], [-1.51, 9.39, 32.32], [-0.95, 0.68, 31.17], [-6.7, 6.04, 30.24], [-1.88, 3.22, 30.91], [0.19, 8.49, 30.29]], "relaxed_positions_A": [[-2.28, 9.63, 7.95], [-4.55, 7.96, 8.1], [-2.27, 6.47, 7.78], [-4.55, 6.43, 10.16], [-2.27, 11.25, 10.15], [-4.55, 9.66, 10.18], [-2.27, 9.64, 12.46], [-4.54, 8.03, 12.46], [-2.27, 6.43, 12.46], [-4.54, 6.43, 14.73], [-2.27, 11.25, 14.73], [-4.54, 9.64, 14.73], [-2.27, 9.64, 17.0], [-4.54, 8.03, 17.0], [-2.27, 6.43, 17.0], [-4.54, 6.43, 19.28], [-2.27, 11.25, 19.28], [-4.54, 9.64, 19.28], [-2.27, 9.64, 21.55], [-4.54, 8.03, 21.55], [-2.27, 6.43, 21.55], [-4.51, 6.45, 23.84], [-6.79, 4.84, 23.79], [-4.55, 9.66, 23.79], [-2.31, 9.61, 26.0], [-4.53, 8.08, 26.2], [-2.28, 6.42, 26.18], [-4.51, 6.71, 28.84], [-6.77, 4.87, 28.23], [-4.5, 9.96, 28.22], [-6.82, 9.63, 7.95], [-0.0, 1.53, 8.1], [-6.82, 6.47, 7.78], [-4.55, 12.85, 10.16], [2.27, 4.82, 10.15], [-0.0, 3.23, 10.18], [-6.82, 9.64, 12.46], [0.0, 1.61, 12.46], [-6.82, 6.43, 12.46], [0.0, 0.0, 14.73], [2.27, 4.82, 14.73], [0.0, 3.21, 14.73], [2.27, 3.21, 17.0], [0.0, 1.61, 17.0], [-6.82, 6.43, 17.0], [0.0, 0.0, 19.28], [2.27, 4.82, 19.28], [0.0, 3.21, 19.28], [2.27, 3.21, 21.55], [0.0, 1.61, 21.55], [-6.82, 6.43, 21.55], [-4.52, 12.88, 23.83], [2.29, 4.86, 23.81], [0.04, 3.23, 23.79], [-6.79, 9.66, 26.06], [0.08, 1.63, 26.09], [-6.74, 6.46, 26.09], [0.3, 0.25, 28.55], [2.43, 4.96, 28.28], [0.19, 3.37, 28.35], [-2.28, 3.21, 7.95], [-0.0, 7.96, 8.1], [2.27, 6.47, 7.78], [-0.0, 6.43, 10.16], [-2.27, 4.82, 10.15], [-4.55, 3.23, 10.18], [-2.27, 3.21, 12.46], [0.0, 8.03, 12.46], [2.27, 6.43, 12.46], [0.0, 6.43, 14.73], [-2.27, 4.82, 14.73], [-4.54, 3.21, 14.73], [-2.27, 3.21, 17.0], [0.0, 8.03, 17.0], [2.27, 6.43, 17.0], [0.0, 6.43, 19.28], [-2.27, 4.82, 19.28], [0.0, 9.64, 19.28], [-2.27, 3.21, 21.55], [0.0, 8.03, 21.55], [2.27, 6.43, 21.55], [0.0, 6.44, 23.86], [-2.25, 4.84, 23.82], [0.03, 9.65, 23.82], [-2.16, 3.18, 26.05], [0.03, 8.05, 26.16], [2.32, 6.46, 26.11], [-0.05, 6.55, 28.65], [-2.28, 4.68, 28.3], [-4.58, 3.53, 28.02], [-6.24, 10.05, 52.7], [-6.04, 7.5, 51.93], [-0.7, 3.73, 51.75], [-3.31, 7.99, 50.7], [1.43, 4.63, 50.53], [-2.73, 5.17, 49.92], [-6.84, 8.07, 49.59], [-0.46, 5.97, 48.75], [-4.25, 8.66, 48.34], [-3.91, 6.0, 47.68], [1.8, 4.38, 46.89], [-0.8, 3.82, 46.27], [-6.14, 7.58, 45.84], [-1.12, 6.44, 44.98], [-6.09, 9.95, 44.62], [-4.05, 6.1, 44.24], [0.08, 3.18, 43.89], [-4.0, 8.47, 43.02], [-0.24, 5.8, 42.6], [-2.84, 5.23, 41.97], [-6.26, 10.05, 41.15], [-5.93, 7.41, 40.53], [-0.59, 3.65, 40.1], [-3.33, 7.99, 39.24], [1.64, 4.49, 38.88], [-2.68, 5.12, 38.5], [-6.81, 8.04, 38.15], [-0.46, 5.96, 37.28], [-4.21, 8.64, 36.86], [-3.88, 5.99, 36.24], [1.68, 4.28, 35.36], [-1.25, 3.57, 34.71], [-6.23, 6.95, 34.17], [-2.04, 7.1, 33.62], [-6.25, 9.82, 33.11], [-4.13, 6.05, 32.52], [-0.03, 3.08, 32.42], [-4.3, 8.53, 31.09], [1.16, 5.62, 31.83], [-2.31, 5.85, 30.23], [-8.51, 6.84, 52.7], [-3.76, 10.72, 51.93], [1.57, 6.94, 51.75], [-5.58, 4.77, 50.7], [-0.84, 1.42, 50.53], [-0.46, 8.38, 49.92], [-4.57, 11.29, 49.59], [-2.73, 2.76, 48.75], [-6.53, 5.44, 48.34], [-1.64, 9.22, 47.68], [-0.47, 1.17, 46.89], [1.47, 7.03, 46.27], [-3.87, 10.79, 45.84], [-3.4, 3.23, 44.98], [-8.36, 6.74, 44.62], [-1.77, 9.31, 44.24], [2.36, 6.39, 43.89], [-6.27, 5.26, 43.02], [-2.52, 2.59, 42.6], [-0.57, 8.44, 41.97], [-8.53, 6.84, 41.15], [-3.65, 10.62, 40.53], [1.69, 6.86, 40.1], [-5.6, 4.78, 39.24], [-0.64, 1.28, 38.88], [-0.41, 8.34, 38.5], [-4.53, 11.26, 38.15], [-2.73, 2.75, 37.28], [-6.48, 5.42, 36.86], [-1.61, 9.21, 36.24], [-0.77, 0.96, 35.15], [1.17, 6.8, 34.75], [-3.93, 10.64, 34.13], [-3.5, 3.41, 33.33], [-8.48, 6.58, 32.97], [-2.11, 9.31, 32.3], [-2.04, 0.28, 29.74], [-6.73, 6.02, 30.22], [-2.2, 3.09, 30.49], [-0.32, 8.63, 30.33]], "largest_force_eV_per_A": 0.034}, "notes_on_the_results": {"warnings": ["Spin–orbit coupling may close or invert YNiBi's gap, so its edges may be out by a few tenths of an eV.", "The joined cell has rearranged, moving an atom of S in Bi₂S₃ by 2.7 Å, and another search could end elsewhere.", "The crystals have begun to react or mix, and the values include that. These atoms have lost at least half of their shortest bonds to their own crystal, and are bonded to the other: 1 Bi of Bi₂S₃ (from S to Y) and 1 S of Bi₂S₃ (from Bi to Ni).", "The comparison with measurements had no search of the whole zone, and took every spin–orbit shift from r²SCAN, so it doesn't test how the edges of YNiBi and Bi₂S₃ are found here."], "why_null": "Values of valence_offset_eV, conduction_offset_eV, interface_dipole_eV and alignment that aren't known to be sound are left out."}, "run_times": ["structure search with the learned potential PET-MAD and D3 (170 atoms): 477 s on 16 vCPUs (AMD EPYC).", "r²SCAN+rVV10 potentials and edges of a bulk crystal in our DFT code, 2 runs (3 to 20 atoms): 10 s each on 16 vCPUs (AMD EPYC, Intel Xeon).", "HSE06 band edges of a bulk crystal in our DFT code (3 atoms): 12 s on 16 vCPUs (AMD EPYC).", "HSE06 band edges of a bulk crystal in our DFT code (20 atoms): 10 s on 60 vCPUs (AMD EPYC).", "r²SCAN+rVV10 relaxation of a slab in our DFT code, 3 runs (80 to 170 atoms): 47 to 3,123 s each on 16 vCPUs (AMD EPYC, Intel Xeon).", "r²SCAN+rVV10 single point of a slab in our DFT code, 3 runs (80 to 170 atoms): 35 to 1,215 s each on 16 vCPUs (AMD EPYC, Intel Xeon).", "HSE06 band edges of YNiBi, at listed points and over the zone, in our DFT code (3 atoms): 8 s on 16 vCPUs (Intel Xeon).", "HSE06 band edges of YNiBi over the zone, without and with spin–orbit coupling, each started from r²SCAN, in our DFT code (3 atoms): 41 s on 16 vCPUs (Intel Xeon).", "HSE06 band edges of Bi₂S₃, at listed points and over the zone, in our DFT code (20 atoms): 26 s on 16 vCPUs (AMD EPYC).", "HSE06 band edges of Bi₂S₃ over the zone, without and with spin–orbit coupling, each started from r²SCAN, in our DFT code (20 atoms): 191 s on 16 vCPUs (Intel Xeon)."]}